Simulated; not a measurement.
{"material": "P-3m1 Ho₂O₂Se(01-11) on R-3m NaInSe₂(10-11)", "family": "junctions of semiconductors and insulators", "design": {"substrate": "NaInSe2", "film": "Ho2O2Se", "fit": 1}, "method": "One abrupt interface between two stoichiometric slabs in vacuum, at 0 K, with the film strained to the substrate. Indices are on the axes of each space group's standard setting. Each crystal was relaxed beforehand in r²SCAN+rVV10 in VASP. The learned potential PET-MAD ranked its faces and endings, and with D3 chose the arrangement, and but for magnetic metals and some other magnets set the film's thinning and inner displacements and each slab's far face, which DFT holds as they are. r²SCAN+rVV10 in our DFT code (PAW, 480 eV, dipole correction) relaxed up to 6 Å on each side of the interface, and the same atoms of each slab alone, for up to three pairs of endings. The values are those of the pair with the highest work of separation less the cost of its two cuts, which is the potential's less what the bare slabs gain in DFT. Band edges are those of the unstrained bulk crystals in HSE06, plus any spin–orbit shift from r²SCAN in VASP, lined up by the atoms' potentials in each slab's middle, and followed to the interface along any field there.", "check_against_measurements": {"summary": "The valence offsets were compared with published measurements on 103 pairs, whatever face was measured, and the conduction offsets on 40, many of them derived from measured gaps. They were 0.91 and 0.93 eV off (root mean square). Half of the valence offsets were within 0.38 eV, but 19 missed by over 1 eV, and the worst by 3.9 eV. Sorted afterwards, those with a face that is said to be made neutral by a partly filled plane, or with a warning of a field, did no better than predicting no change, and those with a gap of over 6 eV were about 1.2 eV off. The work and the dipole are unchecked. About a fifth of the library was added after this comparison: most of its magnets, ordered alloys and semimetals, every crystal of over 24 atoms, and those with Pr, Nd or a noble gas.", "properties": {"valence offset": {"bar": "missed, with a mean error in a change of 0.92 eV, against a bar of 0.35 and 1.76 for predicting no change", "least_change_taken_as_resolved": "0.95 eV"}, "conduction offset": {"bar": "missed, with a mean error in a change of 0.70 eV, against a bar of 0.35 and 1.42 for predicting no change", "least_change_taken_as_resolved": "0.95 eV"}}}, "known_limit": "Where our DFT code holds a lanthanide's 4f shell in the core, it uses pslibrary's PAW files with an added f projector. That projector was set by agreement with VASP, so a repeat in VASP isn't wholly independent. Our DFT code often warns that a k-mesh, which is shifted off Γ, lacks the crystal's symmetry. For 107 bulk crystals with that warning, the HSE06 gaps were within 0.1 eV of VASP's. Its effect on the slabs is untested.", "warnings": ["The 4f electrons of Ho are held in the core, as for a trivalent atom, by pslibrary's PAW files with an added f projector that was set by agreement with VASP.", "Nothing tests how far the two crystals would react in time, or whether this interface could be grown. Other faces, endings or oxygen contents can give very different values."], "caution": "Some of these results are doubtful; see the notes after them.", "substrate": {"formula": "NaInSe2", "space_group": "R-3m", "lattice_lengths_A": [3.979, 3.979, 20.692], "face": "(10-11)", "cells_in_the_ending": 2, "outer_planes_before_relaxing": "Na, Se₂ at 0.8 Å, In₂ at 1.7 Å, Se₂ at 2.6 Å", "on_the_relaxed_bare_face": "each element's outermost atom lies at a depth of 0.0 Å for Na, 0.4 Å for Se and 1.6 Å for In", "hse06_gap_eV": 1.78, "r2scan_rvv10_gap_without_spin_orbit_coupling_eV": 1.46, "spin_orbit_coupling_included": true, "bare_ionisation_energy_eV": 5.34, "bare_electron_affinity_eV": 3.56}, "film": {"formula": "Ho2O2Se", "space_group": "P-3m1", "lattice_lengths_A": [3.79, 3.79, 6.744], "face": "(01-11)", "cells_in_the_ending": 1, "outer_planes_before_relaxing": "O, Ho₂Se at 0.9 Å, O at 1.7 Å, O at 3.0 Å", "on_the_relaxed_bare_face": "each element's outermost atom lies at a depth of 0.0 Å for O, 0.5 Å for Se and 0.6 Å for Ho", "note": "The lattice lengths are the unstrained crystal's, and the bare levels the strained film's.", "hse06_gap_eV": 2.96, "r2scan_rvv10_gap_without_spin_orbit_coupling_eV": 2.48, "spin_orbit_coupling_included": true, "bare_ionisation_energy_eV": 5.37, "bare_electron_affinity_eV": 2.41}, "fit": "2 cells of Ho₂O₂Se(01-11) on 2 of NaInSe₂(10-11), with [2-1-10] along [01-1-1], in 55.7 Å² and 126 atoms; the film is strained by +2.9% and −4.9% in the plane and +1.2% along its normal", "values": {"valence_offset_eV": 0.48, "conduction_offset_eV": 1.66, "work_of_separation_J_per_m2": 0.58, "shortest_distance_across_A": 2.82, "interface_dipole_eV": 0.52, "alignment": "staggered (type II), with the lower conduction edge in NaInSe₂ and the higher valence edge in Ho₂O₂Se"}, "standard_errors": {}, "definitions": {"valence_offset_eV": "The film's valence edge less the substrate's.", "conduction_offset_eV": "The film's conduction edge less the substrate's.", "work_of_separation_J_per_m2": "The energy to part the interface into two relaxed slabs, with the film still strained.", "shortest_distance_across_A": "The shortest distance between an atom of the substrate and one of the film.", "interface_dipole_eV": "How far joining raises the film's levels against the substrate's, from where a common vacuum level puts them."}, "search": ["the learned potential PET-MAD, with D3's dispersion, relaxed 32 placings, and has a work of separation of 0.61 J/m² for this one", "NaInSe₂(10-11) is made neutral by a partly filled outer plane, and ends, before relaxing and in 2 cells of its face, in Na, Se₂ at 0.8 Å, In₂ at 1.7 Å, Se₂ at 2.6 Å", "Ho₂O₂Se ends, before relaxing and in one cell of its face, in O, Ho₂Se at 0.9 Å, O at 1.7 Å, O at 3.0 Å", "the potential has no spin, and was given Y in place of Ho"], "other_endings": [], "bonding": "shortest distance across 2.82 Å (Se–Na, the film's atom first); contacts within 1.17 times their covalent radii and 0.7 Å of both atoms' shortest: Se–Na 3.6 per nm² at 2.82–3.03 Å, Ho–Se 3.6 per nm² at 2.98–3.08 Å, Ho–Na 1.8 per nm² at 3.41 Å", "structure": {"cell_A": [[-1.99, 6.992, 0.0], [-7.959, 0.0, 0.0], [0.0, 0.0, 57.6]], "symbols": "Na Se Se In In Se Se Na Na Se Se In In Se Se Na Na Se Se In In Se Se Na Na Se Se In In Se Se Na Na Se Se In In Se Se Na Na Se Se In In Se Se Na Na Se Se In In Se Se Na O Ho Se Ho O O Ho Se Ho O O Ho Se Ho O O Ho Se Ho O O Ho Se Ho O O Ho Se Ho O O Ho Se Ho O O Ho Se Ho O O Ho Se Ho O O Ho Se Ho O O Ho Se Ho O O Ho Se Ho O O Ho Se Ho O O Ho Se Ho O", "substrate_atoms": 56, "positions_from_the_learned_potential_A": [[-8.0, 3.28, 6.55], [-5.98, 5.23, 6.96], [-1.96, 5.36, 6.89], [-3.99, 6.56, 8.12], [-7.93, 6.62, 8.11], [-7.98, 1.5, 8.77], [-3.96, 1.45, 8.8], [-5.93, 3.6, 9.53], [-2.03, 3.62, 9.51], [-3.96, 5.62, 10.6], [-7.98, 5.63, 10.59], [-7.96, 0.42, 11.38], [-3.98, 0.41, 11.35], [-5.97, 2.1, 12.24], [-1.99, 2.1, 12.24], [-3.98, 4.16, 13.06], [-7.96, 4.16, 13.06], [-1.99, 6.23, 13.88], [-5.97, 6.23, 13.88], [-5.97, 0.95, 14.76], [-1.99, 0.95, 14.76], [-3.98, 2.66, 15.64], [-7.96, 2.66, 15.64], [-1.99, 4.73, 16.46], [-5.97, 4.73, 16.46], [-7.96, 6.79, 17.28], [-3.98, 6.79, 17.28], [-3.98, 1.51, 18.16], [-7.96, 1.51, 18.16], [-1.99, 3.23, 19.04], [-5.97, 3.23, 19.04], [-7.96, 5.29, 19.86], [-3.98, 5.29, 19.86], [-3.98, 0.37, 20.68], [-7.96, 0.37, 20.68], [-1.99, 2.08, 21.56], [-5.97, 2.08, 21.56], [-7.96, 3.79, 22.44], [-3.98, 3.79, 22.44], [-5.97, 5.86, 23.26], [-1.99, 5.86, 23.26], [-1.99, 0.93, 24.08], [-5.97, 0.93, 24.08], [-7.95, 2.62, 24.96], [-4.0, 2.64, 24.92], [-6.0, 4.38, 25.8], [-1.99, 4.38, 25.74], [-3.95, 6.43, 26.68], [-8.03, 6.4, 26.71], [-7.95, 1.55, 27.56], [-3.94, 1.53, 27.48], [-6.0, 3.29, 28.29], [-2.03, 3.37, 28.2], [-4.07, 4.85, 29.14], [-8.07, 4.71, 29.45], [-6.31, 6.87, 29.68], [-3.09, 6.49, 51.05], [-1.59, 5.0, 50.4], [-5.7, 0.26, 50.52], [-4.99, 6.0, 50.04], [-3.54, 4.52, 49.26], [-9.01, 5.05, 48.2], [-6.52, 0.07, 47.42], [-5.79, 5.82, 47.24], [-3.04, 4.57, 47.1], [-2.53, 6.59, 46.35], [-6.08, 0.12, 45.15], [-6.58, 5.64, 44.37], [-3.84, 4.38, 44.25], [-2.1, 6.61, 44.13], [-8.57, 5.13, 43.35], [-6.14, 5.7, 42.16], [-4.65, 4.23, 41.38], [-2.91, 6.46, 41.26], [-8.14, 5.2, 41.14], [-5.65, 0.22, 40.37], [-4.22, 4.29, 39.17], [-3.72, 6.31, 38.4], [-8.94, 5.05, 38.28], [-5.21, 0.29, 38.16], [-5.71, 5.8, 37.38], [-3.28, 6.31, 36.15], [-1.79, 4.82, 35.36], [-6.02, 0.11, 35.25], [-5.27, 5.83, 35.11], [-3.8, 4.31, 34.29], [-9.28, 4.85, 33.18], [-8.87, 6.9, 32.46], [-5.27, 2.08, 31.55], [-3.33, 4.4, 32.01], [-2.81, 6.46, 31.55], [-2.09, 2.99, 51.05], [-0.59, 1.51, 50.4], [-6.69, 3.76, 50.52], [-4.0, 2.51, 50.04], [-2.54, 1.02, 49.26], [-8.02, 1.56, 48.2], [-7.51, 3.57, 47.42], [-4.8, 2.32, 47.24], [-2.04, 1.08, 47.1], [-1.53, 3.09, 46.35], [-7.07, 3.62, 45.15], [-5.58, 2.14, 44.37], [-2.85, 0.88, 44.25], [-1.11, 3.11, 44.13], [-7.58, 1.64, 43.35], [-5.15, 2.21, 42.16], [-3.66, 0.73, 41.38], [-1.92, 2.96, 41.26], [-7.14, 1.7, 41.14], [-6.65, 3.72, 40.37], [-3.22, 0.79, 39.17], [-2.72, 2.81, 38.4], [-7.95, 1.55, 38.28], [-6.21, 3.78, 38.16], [-4.72, 2.31, 37.38], [-2.3, 2.85, 36.19], [-0.79, 1.37, 35.43], [-6.99, 3.6, 35.25], [-4.29, 2.36, 35.17], [-2.81, 0.9, 34.38], [-8.28, 1.46, 33.25], [-7.89, 3.42, 32.25], [-6.07, 5.68, 32.27], [-2.27, 0.9, 32.23], [-1.91, 2.84, 31.42]], "relaxed_positions_A": [[-8.0, 3.28, 6.55], [-5.98, 5.23, 6.96], [-1.96, 5.36, 6.89], [-3.99, 6.56, 8.12], [-7.93, 6.62, 8.11], [-7.98, 1.5, 8.77], [-3.96, 1.45, 8.8], [-5.93, 3.6, 9.53], [-2.03, 3.62, 9.51], [-3.96, 5.62, 10.6], [-7.98, 5.63, 10.59], [-7.96, 0.42, 11.38], [-3.98, 0.41, 11.35], [-5.97, 2.1, 12.24], [-1.99, 2.1, 12.24], [-3.98, 4.16, 13.06], [-7.96, 4.16, 13.06], [-1.99, 6.23, 13.88], [-5.97, 6.23, 13.88], [-5.97, 0.95, 14.76], [-1.99, 0.95, 14.76], [-3.98, 2.66, 15.64], [-7.96, 2.66, 15.64], [-1.99, 4.73, 16.46], [-5.97, 4.73, 16.46], [-7.96, 6.79, 17.28], [-3.98, 6.79, 17.28], [-3.98, 1.51, 18.16], [-7.96, 1.51, 18.16], [-1.99, 3.23, 19.04], [-5.97, 3.23, 19.04], [-7.96, 5.29, 19.86], [-3.98, 5.29, 19.86], [-3.98, 0.37, 20.68], [-7.96, 0.37, 20.68], [-1.99, 2.08, 21.56], [-5.97, 2.08, 21.56], [-7.96, 3.79, 22.44], [-3.98, 3.79, 22.44], [-5.97, 5.86, 23.26], [-1.99, 5.86, 23.26], [-1.99, 0.93, 24.08], [-5.97, 0.93, 24.08], [-7.95, 2.62, 24.98], [-4.0, 2.65, 24.93], [-6.0, 4.38, 25.8], [-1.99, 4.38, 25.76], [-3.95, 6.44, 26.7], [-8.03, 6.4, 26.74], [-7.95, 1.54, 27.6], [-3.95, 1.52, 27.49], [-6.0, 3.3, 28.32], [-2.03, 3.36, 28.24], [-4.06, 4.85, 29.15], [-8.08, 4.72, 29.46], [-6.33, 6.89, 29.7], [-3.09, 6.48, 50.95], [-1.59, 4.99, 50.3], [-5.7, 0.25, 50.42], [-5.0, 5.99, 49.94], [-3.55, 4.51, 49.16], [-9.02, 5.04, 48.1], [-6.52, 0.06, 47.33], [-5.8, 5.81, 47.14], [-3.04, 4.56, 47.0], [-2.53, 6.58, 46.25], [-6.08, 0.11, 45.05], [-6.58, 5.63, 44.27], [-3.85, 4.37, 44.15], [-2.11, 6.6, 44.03], [-8.58, 5.12, 43.25], [-6.15, 5.69, 42.06], [-4.66, 4.21, 41.28], [-2.92, 6.45, 41.17], [-8.14, 5.18, 41.04], [-5.66, 0.21, 40.27], [-4.22, 4.28, 39.08], [-3.73, 6.3, 38.3], [-8.95, 5.04, 38.18], [-5.22, 0.27, 38.06], [-5.72, 5.79, 37.28], [-3.29, 6.31, 36.08], [-1.81, 4.82, 35.31], [-6.02, 0.1, 35.2], [-5.27, 5.83, 35.04], [-3.8, 4.31, 34.26], [-9.29, 4.86, 33.16], [-8.87, 6.9, 32.44], [-5.26, 2.09, 31.57], [-3.32, 4.41, 32.0], [-2.81, 6.46, 31.56], [-2.1, 2.98, 50.95], [-0.6, 1.5, 50.3], [-6.7, 3.75, 50.42], [-4.0, 2.5, 49.94], [-2.55, 1.01, 49.16], [-8.02, 1.54, 48.1], [-7.52, 3.56, 47.33], [-4.8, 2.31, 47.14], [-2.05, 1.07, 47.0], [-1.54, 3.08, 46.25], [-7.08, 3.61, 45.05], [-5.59, 2.13, 44.27], [-2.85, 0.87, 44.15], [-1.11, 3.1, 44.03], [-7.58, 1.63, 43.25], [-5.15, 2.19, 42.06], [-3.66, 0.72, 41.28], [-1.92, 2.95, 41.17], [-7.15, 1.69, 41.04], [-6.65, 3.71, 40.27], [-3.23, 0.78, 39.08], [-2.73, 2.8, 38.3], [-7.96, 1.54, 38.18], [-6.21, 3.77, 38.06], [-4.73, 2.3, 37.28], [-2.31, 2.84, 36.12], [-0.8, 1.36, 35.37], [-7.0, 3.59, 35.18], [-4.29, 2.36, 35.09], [-2.81, 0.9, 34.34], [-8.28, 1.46, 33.22], [-7.9, 3.42, 32.25], [-6.07, 5.67, 32.23], [-2.26, 0.91, 32.2], [-1.91, 2.85, 31.41]], "largest_force_eV_per_A": 0.055}, "notes_on_the_results": {"warnings": ["NaInSe₂'s bare levels, and so the dipole, are those of its partly filled plane, and may be far from a real surface's. So may the line-up, where the crystals hardly bond."]}, "run_times": ["structure search with the learned potential PET-MAD and D3 (126 atoms): 229 s on 16 vCPUs (AMD EPYC).", "r²SCAN+rVV10 potentials and edges of a bulk crystal in our DFT code, 2 runs (4 to 5 atoms): 5 to 10 s each on 16 vCPUs (AMD EPYC).", "HSE06 band edges of a bulk crystal in our DFT code (4 atoms): 7 s on 16 vCPUs (AMD EPYC).", "HSE06 band edges of a bulk crystal in our DFT code (5 atoms): 34 s on 16 vCPUs (AMD EPYC).", "r²SCAN+rVV10 relaxation of a slab in our DFT code, 3 runs (56 to 126 atoms): 37 to 251 s each on 16 vCPUs (AMD EPYC).", "r²SCAN+rVV10 single point of a slab in our DFT code, 3 runs (56 to 126 atoms): 72 to 298 s each on 16 vCPUs (AMD EPYC)."]}